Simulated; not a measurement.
{"material": "amorphous Mg₅₇Si₂₉Al₁₄ oxide", "family": "silicate, aluminate and oxynitride glasses", "design": {"Al": 14, "Mg": 57, "Sr": 0, "La": 0, "Y": 0, "Sc": 0, "Ta": 0, "Ti": 0, "nitrogen": 0}, "nominal_atomic_percent": {"Mg": 24.15, "Si": 12.29, "Al": 5.93, "O": 57.63}, "method": "One small cell of this glass, which a learned potential quenched from the melt. r²SCAN in the DFT code relaxed the atoms without spin, in a cell whose volume the potential had set, and HSE06 was run on the result. A gap lies between a cell's highest filled and lowest empty levels at Γ, so tail and defect states count. The formation energy is from the elements' crystals and O₂ and N₂ molecules, with no correction. The quench is many orders of magnitude faster than any real melt's, and the glass has no hydrogen or pores, so a deposited film may be denser or lighter. This composition may crystallise or unmix when it is really melted.", "check_against_measurements": "None of these values has been checked against measurements.", "atoms_in_the_cell": {"Al": 6, "Mg": 19, "O": 46, "Si": 9}, "shows_crystalline_order": false, "formation_energy_ev_per_atom": -2.933, "r2scan_gap_ev": 3.973, "hse06_gap_ev": 5.05, "relaxation": {"converged": true, "steps": 9, "energy_change_ev": -0.069, "largest_force_left_ev_per_angstrom": 0.013}, "structure_from_the_learned_potential": {"cubic_cell_side_angstrom": 9.844, "positions_angstrom": {"Al": [[5.519, 7.416, 6.211], [4.041, 0.064, 6.232], [0.537, 5.556, 5.548], [4.392, 4.998, 4.516], [2.527, 3.566, 3.053], [7.321, 1.074, 0.957]], "Mg": [[9.565, 3.149, 8.465], [7.213, 5.122, 4.203], [5.023, 5.193, 1.958], [5.886, 9.104, 9.457], [8.462, 0.414, 3.939], [2.484, 3.68, 0.03], [4.595, 1.82, 1.434], [2.884, 7.59, 4.078], [9.16, 8.822, 9.561], [9.191, 5.975, 9.723], [2.469, 3.02, 6.393], [5.484, 2.243, 4.681], [0.979, 0.276, 6.272], [2.236, 8.188, 0.942], [5.003, 5.172, 7.887], [4.793, 1.912, 8.067], [0.215, 2.398, 2.069], [7.369, 0.434, 6.864], [5.863, 9.419, 3.477]], "O": [[0.545, 3.824, 6.052], [0.848, 4.83, 8.906], [8.579, 1.24, 2.12], [1.939, 1.851, 2.924], [0.899, 2.38, 0.186], [7.753, 8.522, 3.31], [7.042, 7.931, 6.809], [5.586, 3.974, 3.728], [0.001, 1.468, 4.901], [9.237, 9.033, 6.309], [8.781, 5.974, 2.857], [6.39, 6.409, 2.739], [1.47, 1.651, 7.67], [2.389, 6.921, 8.967], [3.002, 3.907, 4.707], [4.127, 1.88, 6.216], [5.963, 3.448, 8.07], [5.407, 0.105, 7.595], [0.948, 4.266, 2.536], [5.413, 5.703, 5.787], [4.636, 7.136, 7.722], [7.714, 0.253, 9.269], [6.757, 0.772, 4.889], [2.558, 9.011, 2.698], [3.762, 6.068, 3.295], [3.588, 3.669, 1.653], [2.847, 9.065, 7.321], [8.82, 6.291, 5.815], [3.986, 8.62, 9.806], [0.945, 6.704, 1.353], [3.143, 4.429, 8.03], [8.197, 4.224, 9.489], [2.515, 0.157, 5.034], [3.331, 1.7, 9.537], [1.159, 6.393, 4.087], [8.225, 3.59, 4.642], [5.908, 0.155, 1.463], [4.67, 8.516, 5.124], [4.336, 1.098, 3.341], [8.517, 2.211, 7.041], [5.649, 5.126, 0.059], [9.201, 7.308, 8.274], [6.352, 2.577, 0.666], [8.099, 7.484, 0.821], [1.767, 6.166, 6.591], [1.199, 9.598, 9.711]], "Si": [[6.614, 3.87, 9.512], [1.973, 5.622, 8.07], [2.786, 0.566, 3.483], [7.726, 7.212, 2.371], [8.635, 7.595, 6.786], [9.142, 2.747, 5.627], [0.566, 5.874, 2.661], [3.468, 8.046, 8.406], [1.76, 1.199, 9.231]]}}, "structure_relaxed_by_dft": {"cubic_cell_side_angstrom": 9.844, "positions_angstrom": {"Al": [[5.512, 7.392, 6.22], [4.04, 0.054, 6.26], [0.554, 5.562, 5.547], [4.396, 4.993, 4.51], [2.535, 3.558, 3.047], [7.322, 1.073, 0.971]], "Mg": [[9.539, 3.173, 8.446], [7.249, 5.026, 4.043], [5.0, 5.216, 1.939], [5.873, 9.122, 9.469], [8.476, 0.391, 3.968], [2.475, 3.676, 0.042], [4.598, 1.808, 1.45], [2.908, 7.597, 4.098], [9.144, 8.843, 9.566], [9.15, 5.995, 9.697], [2.461, 2.998, 6.378], [5.492, 2.234, 4.701], [0.967, 0.259, 6.275], [2.228, 8.223, 0.957], [4.994, 5.166, 7.881], [4.802, 1.912, 8.076], [0.201, 2.394, 2.071], [7.364, 0.425, 6.867], [5.871, 9.425, 3.498]], "O": [[0.556, 3.836, 6.07], [0.824, 4.858, 8.899], [8.577, 1.227, 2.135], [1.938, 1.843, 2.907], [0.88, 2.39, 0.167], [7.744, 8.511, 3.309], [7.046, 7.922, 6.775], [5.578, 3.957, 3.729], [0.028, 1.468, 4.908], [9.202, 9.059, 6.285], [8.791, 5.953, 2.821], [6.403, 6.376, 2.718], [1.459, 1.637, 7.656], [2.412, 6.91, 8.972], [3.006, 3.898, 4.696], [4.128, 1.877, 6.236], [5.97, 3.448, 8.07], [5.405, 0.108, 7.613], [0.97, 4.273, 2.502], [5.338, 5.681, 5.828], [4.679, 7.152, 7.772], [7.698, 0.267, 9.271], [6.761, 0.767, 4.898], [2.567, 9.015, 2.718], [3.777, 6.076, 3.299], [3.598, 3.67, 1.654], [2.852, 9.053, 7.35], [8.849, 6.303, 5.819], [3.979, 8.615, 9.838], [0.947, 6.739, 1.362], [3.128, 4.428, 8.038], [8.178, 4.229, 9.502], [2.514, 0.16, 5.05], [3.324, 1.695, 9.532], [1.173, 6.377, 4.076], [8.284, 3.564, 4.581], [5.905, 0.161, 1.48], [4.652, 8.501, 5.146], [4.332, 1.108, 3.371], [8.513, 2.233, 7.017], [5.644, 5.127, 0.06], [9.204, 7.344, 8.262], [6.343, 2.578, 0.669], [8.086, 7.497, 0.815], [1.791, 6.186, 6.587], [1.192, 9.612, 9.72]], "Si": [[6.599, 3.869, 9.519], [1.97, 5.627, 8.067], [2.788, 0.574, 3.501], [7.726, 7.212, 2.363], [8.638, 7.611, 6.766], [9.166, 2.753, 5.615], [0.577, 5.879, 2.649], [3.489, 8.038, 8.427], [1.751, 1.209, 9.218]]}}, "run_times": ["a learned potential's quench at 7 K/ps in LAMMPS, 4 melts to a run, 4 runs (399 to 401 atoms): 4,291 to 7,283 s each on 4 vCPUs (AMD EPYC).", "a learned potential's quench of 6 small cells in LAMMPS (78 atoms): 343 s on 4 vCPUs (AMD EPYC).", "r²SCAN relaxation, 6 runs (78 to 80 atoms): 10 to 43 s each on 16 vCPUs (AMD EPYC).", "r²SCAN single point, 6 runs (78 to 80 atoms): 7 to 17 s each on 16 vCPUs (AMD EPYC).", "HSE06 single point, 6 runs (78 to 80 atoms): 17 to 48 s each on 16 vCPUs (AMD EPYC, Intel Xeon)."]}